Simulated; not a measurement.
{"series": "Local modes of C_Si–H_i in silicon, by charge", "what_changes": "the charge", "about": "These values are gathered from the members' own records, and the series may have further members that aren't given here. A pair of members is compared in the methods that have both. The methods disagree on it if two put it in opposite orders, each by more than any stated margin, and it's otherwise too close to tell if one is within that margin. Signs are counted likewise. A percentage is null where the mean size is within the margin. Agreement between methods doesn't show that they're right.", "quantities": [{"quantity": "the harmonic wavenumber of the highest local vibrational mode of the defect's light atoms and their neighbours, in cm⁻¹", "methods_and_checks": ["Plane-wave PAW DFT in VASP, by finite displacements, in cells of 64 to 224 sites. Each method relaxes the defect itself, on one fixed lattice. A mode counts as local only outside the host's phonon bands, so a defect with none may still vibrate faster than one whose mode lies in a gap between them. Another method's value is for the mode that is highest in r²SCAN, though it may not be that method's own highest. It's r²SCAN's value times their ratio, which may be from a smaller cell or fewer k-points. A small v is a vacancy. For modes of H, r²SCAN passed a check against 43 measured lines, mostly stretches, in Si, Ge, III–V and II–VI compounds and oxides. Taking the anharmonic fundamental where one is given, it was 3.3% off on average and 12% at worst, and its changes between defects in one host were 15% off, with the right sign in all 61 that were over 3%. Ten of those stretches have only a harmonic value, which was 5% too high on average. With the same anharmonic shifts, HSE06 was about 4% off (mostly too high), PBEsol 6% (mostly too low) and RPBE 3%."], "members": [{"member": "-1", "note": "In r²SCAN it lies 332% above the host's phonon bands. The light atom with the largest share is H (92%), which is nearest to C at 1.14 Å.", "r²SCAN": 2243.0, "HSE06": 2376.0, "PBEsol": 2225.0, "RPBE": 2257.0}, {"member": "0", "note": "In r²SCAN it lies 390% above the host's phonon bands. The light atom with the largest share is H (92%), which is nearest to C at 1.12 Å.", "r²SCAN": 2544.0, "HSE06": 2658.0, "PBEsol": 2462.0, "RPBE": 2517.0}, {"member": "+1", "note": "In r²SCAN it lies 412% above the host's phonon bands. The light atom with the largest share is H (92%), which is nearest to C at 1.12 Å.", "r²SCAN": 2658.0, "HSE06": 2763.0, "PBEsol": 2611.0, "RPBE": 2654.0}], "agreement": {"margin": 10.0, "all methods": {"on_each_member's_sign": {"agree": 3, "disagree": 0}, "on_each_pair's_order": {"agree": 3, "disagree": 0}}, "HSE06 against r²SCAN": {"on_each_member's_sign": {"agree": 3, "disagree": 0}, "on_each_pair's_order": {"agree": 3, "disagree": 0}, "mean_difference": 117.0, "mean_absolute_difference_as_percent_of_the_mean_size": 4.7, "mean_absolute_difference_in_changes_between_members_as_percent_of_their_mean_size": 6.7}, "PBEsol against r²SCAN": {"on_each_member's_sign": {"agree": 3, "disagree": 0}, "on_each_pair's_order": {"agree": 3, "disagree": 0}, "mean_difference": -49.0, "mean_absolute_difference_as_percent_of_the_mean_size": 2.0, "mean_absolute_difference_in_changes_between_members_as_percent_of_their_mean_size": 15.4}, "RPBE against r²SCAN": {"on_each_member's_sign": {"agree": 3, "disagree": 0}, "on_each_pair's_order": {"agree": 3, "disagree": 0}, "mean_difference": -5.67, "mean_absolute_difference_as_percent_of_the_mean_size": 0.6, "mean_absolute_difference_in_changes_between_members_as_percent_of_their_mean_size": 9.9}}}]}